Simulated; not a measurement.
{"formula": "Ba5Ta2O9(O2)", "space_group": "C2/c", "property": "pair of antisites", "of": {"defect": "Ba and Ta on each other's sites", "charge": 0}, "method": {"name": "r²SCAN supercell, relaxed in a fixed cell", "program": "dft", "known_error": "It wasn't checked against measurement; in our tests larger cells changed it by up to 0.52 eV, and may change it by more where the two atoms aren't neighbours or leave their sites."}, "notes": ["Only the neutral defect was calculated, though in a crystal with a gap a charged one may cost less.", "An element's sites are numbered in the order in which the structure lists them.", "The values leave out spin–orbit coupling.", "The remaining notes are on the crystal's structure and ground state.", "In a wide-gap oxide of Ti, V, Nb, Ta, Mo or W, the gap in r²SCAN is typically 0 to 15% below the measured edge of absorption, by our tests."], "caution": "Some of these results are doubtful; see the notes after them.", "structure": {"cell": {"a": 6.081, "b": 10.473, "c": 18.379, "beta": 91.6}, "sites": [["Ba", "4e", 0, 0.1628, 0.25], ["Ba", "8f", 0.0013, 0.4992, 0.3615], ["Ba", "8f", 0.0102, 0.1641, 0.4771], ["Ta", "8f", 0.0086, 0.1674, 0.6702], ["O", "4e", 0, 0.6859, 0.25], ["O", "8f", 0.0271, 0.0067, 0.6234], ["O", "8f", 0.1055, 0.4635, 0.5008], ["O", "8f", 0.2069, 0.2438, 0.8925], ["O", "8f", 0.2187, 0.0972, 0.757], ["O", "8f", 0.2403, 0.256, 0.3722]], "relaxed_in": "r²SCAN", "starting_structure": "a guess, made by putting other elements into another crystal's structure, and relaxing or resizing it with learned potentials"}, "values": {"energy_to_exchange_two_nearby_atoms_eV": null}, "ground_state": {"method": "r²SCAN", "program": "dft", "energy_above_hull_meV_per_atom": 0, "magnetic_order": "none"}, "notes_on_the_results": {"notes": ["Those differ slightly, which adds to the error of any difference between the runs, and can by itself fail a check.", "Its energy isn't settled. Of the 57 atoms over 5.0 Å away, it moves 3 by more than the 0.5 Å that is allowed. The largest such move is O's 0.94 Å, so the supercell may be too small for it, or the crystal unstable. In a supercell of 108 atoms that repeats every 10.5 Å, the calculation gave 4.57 eV for the exchange of Ba3–Ta (3.55 Å). The cell's net moment changed by 2.00 μB. A lone swap's energy in this crystal may be very different, so nothing here counts as a value. A learned potential (PET-OMat) gave DFT its first guess."]}, "run_times": {"this_property": ["The learned potential PET-OMat, relaxations of a supercell with an antisite pair (108 atoms, 7 defect positions): 6.1 min on 16 vCPUs (AMD EPYC).", "r²SCAN relaxation in a fixed cell, 3 runs (108 atoms, 3 k-points): from 37 s (9 steps) to 2.5 min (spin-polarised, 11 steps) on 16 vCPUs (AMD EPYC), summing to 4.6 min.", "r²SCAN single point, 4 runs: from 13 s (36 atoms, 45 k-points) to 3.3 min (108 atoms, 15 k-points, spin-polarised) on 16 vCPUs (AMD EPYC), summing to 5.8 min.", "r²SCAN single point (36 atoms, 9 k-points): 14 s on 4 vCPUs (AMD EPYC).", "r²SCAN single point (108 atoms, 3 k-points, spin-polarised): 3.8 min on 16 vCPUs (AMD EPYC).", "Together these used 5.4 vCPU-hours.", "Its runs, timed or not, include those on the perfect crystal."]}}